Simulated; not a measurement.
{"material": "I-42d AgInTe₂(001) on I4/m Ga₂Te₅(101)", "family": "junctions of semiconductors and insulators", "design": {"substrate": "Ga2Te5", "film": "AgInTe2", "fit": 1}, "method": "One abrupt interface between two stoichiometric slabs in vacuum, at 0 K, with the film strained to the substrate. Indices are on the axes of each space group's standard setting. Each crystal was relaxed beforehand in r²SCAN+rVV10 in VASP. The learned potential PET-MAD ranked its faces and endings, and with D3 chose the arrangement, and but for magnetic metals and some other magnets set the film's thinning and inner displacements and each slab's far face, which DFT holds as they are. r²SCAN+rVV10 in our DFT code (PAW, 480 eV, dipole correction) relaxed up to 6 Å on each side of the interface, and the same atoms of each slab alone, for up to three pairs of endings. The values are those of the pair with the highest work of separation less the cost of its two cuts, which is the potential's less what the bare slabs gain in DFT. Band edges are those of the unstrained bulk crystals in HSE06, plus any spin–orbit shift from r²SCAN in VASP, lined up by the atoms' potentials in each slab's middle, and followed to the interface along any field there.", "check_against_measurements": {"summary": "The valence offsets were compared with published measurements on 103 pairs, whatever face was measured, and the conduction offsets on 40, many of them derived from measured gaps. They were 0.91 and 0.93 eV off (root mean square). Half of the valence offsets were within 0.38 eV, but 19 missed by over 1 eV, and the worst by 3.9 eV. Sorted afterwards, those with a face that is said to be made neutral by a partly filled plane, or with a warning of a field, did no better than predicting no change, and those with a gap of over 6 eV were about 1.2 eV off. The work and the dipole are unchecked. About a fifth of the library was added after this comparison: most of its magnets, ordered alloys and semimetals, every crystal of over 24 atoms, and those with Pr, Nd or a noble gas.", "properties": {"valence offset": {"bar": "missed, with a mean error in a change of 0.92 eV, against a bar of 0.35 and 1.76 for predicting no change", "least_change_taken_as_resolved": "0.95 eV"}, "conduction offset": {"bar": "missed, with a mean error in a change of 0.70 eV, against a bar of 0.35 and 1.42 for predicting no change", "least_change_taken_as_resolved": "0.95 eV"}}}, "known_limit": "Our DFT code often warns that a k-mesh, which is shifted off Γ, lacks the crystal's symmetry. For 107 bulk crystals with that warning, the HSE06 gaps were within 0.1 eV of VASP's. Its effect on the slabs is untested.", "warnings": ["Nothing tests how far the two crystals would react in time, or whether this interface could be grown. Other faces, endings or oxygen contents can give very different values."], "caution": "Some of these results are doubtful; see the notes after them.", "substrate": {"formula": "Ga2Te5", "space_group": "I4/m", "lattice_lengths_A": [8.016, 8.016, 6.861], "face": "(101)", "cells_in_the_ending": 1, "outer_planes_before_relaxing": "Te, Ga at 0.4 Å, Te at 0.8 Å, Te at 1.7 Å", "on_the_relaxed_bare_face": "each element's outermost atom lies at a depth of 0.0 Å for Te and 1.5 Å for Ga", "hse06_gap_eV": 1.5, "r2scan_rvv10_gap_without_spin_orbit_coupling_eV": 1.18, "spin_orbit_coupling_included": true, "bare_ionisation_energy_eV": 5.47, "bare_electron_affinity_eV": 3.98}, "film": {"formula": "AgInTe2", "space_group": "I-42d", "lattice_lengths_A": [6.496, 6.496, 12.691], "face": "(001)", "cells_in_the_ending": 1, "outer_planes_before_relaxing": "Te, AgIn at 1.6 Å (the cut goes through a plane of Te₂, and leaves it partly filled, with Te)", "on_the_relaxed_bare_face": "each element's outermost atom lies at a depth of 0.0 Å for Te, 1.8 Å for Ag and 2.1 Å for In", "note": "The lattice lengths are the unstrained crystal's, and the bare levels the strained film's.", "hse06_gap_eV": 0.8, "r2scan_rvv10_gap_without_spin_orbit_coupling_eV": 0.55, "spin_orbit_coupling_included": true, "bare_ionisation_energy_eV": 5.75, "bare_electron_affinity_eV": 4.95}, "fit": "3 cells of AgInTe₂(001) on 3 of Ga₂Te₅(101), with [010] along [1-1-1], in 126.9 Å² and 189 atoms; the film is strained by +4.0% and −3.6% in the plane and −0.1% along its normal", "values": {"valence_offset_eV": 0.23, "conduction_offset_eV": -0.47, "work_of_separation_J_per_m2": 0.55, "shortest_distance_across_A": 2.6, "interface_dipole_eV": 0.51, "alignment": "straddling (type I), with the lower conduction edge in AgInTe₂ and the higher valence edge in AgInTe₂"}, "standard_errors": {}, "definitions": {"valence_offset_eV": "The film's valence edge less the substrate's.", "conduction_offset_eV": "The film's conduction edge less the substrate's.", "work_of_separation_J_per_m2": "The energy to part the interface into two relaxed slabs, with the film still strained.", "shortest_distance_across_A": "The shortest distance between an atom of the substrate and one of the film.", "interface_dipole_eV": "How far joining raises the film's levels against the substrate's, from where a common vacuum level puts them."}, "search": ["the learned potential PET-MAD, with D3's dispersion, relaxed 32 placings, and has a work of separation of 0.53 J/m² for this one", "Ga₂Te₅ ends, before relaxing and in one cell of its face, in Te, Ga at 0.4 Å, Te at 0.8 Å, Te at 1.7 Å", "AgInTe₂ ends, before relaxing and in one cell of its face, in Te, AgIn at 1.6 Å (the cut goes through a plane of Te₂, and leaves it partly filled, with Te)"], "other_endings": [], "bonding": "shortest distance across 2.60 Å (Te–Ga, the film's atom first); contacts within 1.17 times their covalent radii and 0.7 Å of both atoms' shortest: Te–Ga 2.4 per nm² at 2.60–2.65 Å, In–Te 2.4 per nm² at 2.84–2.91 Å", "structure": {"cell_A": [[6.626, 0.0, 0.0], [-1.297, 19.149, 0.0], [0.0, 0.0, 61.44]], "symbols": "Te Ga Te Te Te Ga Te Te Ga Te Te Te Ga Te Te Ga Te Te Te Ga Te Te Ga Te Te Te Ga Te Te Ga Te Te Te Ga Te Te Ga Te Te Te Ga Te Te Ga Te Te Te Ga Te Te Ga Te Te Te Ga Te Te Ga Te Te Te Ga Te Te Ga Te Te Te Ga Te Te Ga Te Te Te Ga Te Te Ga Te Te Te Ga Te Te Ga Te Te Te Ga Te Te Ga Te Te Te Ga Te Te Ga Te Te Te Ga Te Te Ag In Te Te Ag In Te Te Ag In Te Te Ag In Te Te Ag In Te Te Ag In Te Te Ag In Te Te Ag In Te Te Ag In Te Te Ag In Te Te Ag In Te Te Ag In Te Te Ag In Te Te Ag In Te Te Ag In Te Te Ag In Te Te Ag In Te Te Ag In Te Te Ag In Te Te Ag In Te Te Ag In Te", "substrate_atoms": 105, "positions_from_the_learned_potential_A": [[3.45, 4.49, 6.53], [2.31, 2.76, 7.97], [-0.08, 1.8, 7.53], [5.63, 4.57, 8.33], [3.33, 0.95, 9.56], [0.71, 0.62, 9.79], [1.69, 4.56, 10.2], [6.38, 1.68, 12.03], [0.72, 5.58, 12.45], [4.73, 5.31, 12.79], [2.26, 1.71, 13.75], [1.55, 4.5, 14.72], [5.57, 4.23, 15.05], [4.75, 1.75, 15.47], [4.61, 5.36, 17.24], [3.79, 2.88, 17.66], [1.18, 2.61, 18.0], [0.48, 5.4, 18.96], [4.63, 1.8, 19.93], [2.02, 1.53, 20.27], [2.98, 5.43, 20.68], [1.05, 2.67, 22.46], [0.24, 0.18, 22.87], [6.03, 6.29, 23.21], [3.55, 2.7, 24.18], [2.85, 5.49, 25.14], [0.24, 5.22, 25.48], [6.05, 2.73, 25.9], [5.84, 6.33, 27.67], [5.0, 3.83, 28.07], [2.38, 3.62, 28.32], [6.5, 0.02, 29.43], [5.72, 2.77, 30.37], [3.07, 2.59, 30.64], [2.32, 0.14, 31.2], [5.23, 10.87, 6.53], [4.09, 9.14, 7.97], [1.7, 8.18, 7.53], [0.78, 10.95, 8.33], [5.1, 7.33, 9.56], [2.49, 7.0, 9.79], [3.46, 10.94, 10.2], [1.53, 8.06, 12.03], [2.5, 11.96, 12.45], [-0.12, 11.69, 12.79], [4.03, 8.1, 13.75], [3.33, 10.89, 14.72], [0.72, 10.61, 15.05], [-0.1, 8.13, 15.47], [-0.24, 11.75, 17.24], [5.57, 9.26, 17.66], [2.96, 8.99, 18.0], [2.26, 11.78, 18.96], [-0.22, 8.19, 19.93], [3.79, 7.91, 20.27], [4.75, 11.81, 20.68], [2.83, 9.05, 22.46], [2.02, 6.57, 22.87], [1.18, 12.68, 23.21], [5.33, 9.08, 24.18], [4.63, 11.87, 25.14], [2.02, 11.6, 25.48], [1.2, 9.12, 25.9], [1.06, 12.7, 27.7], [0.14, 10.19, 28.06], [4.15, 9.88, 28.27], [1.6, 6.41, 29.39], [0.83, 9.14, 30.37], [4.81, 8.99, 30.68], [4.21, 6.48, 31.23], [0.38, 17.25, 6.53], [-0.76, 15.52, 7.97], [3.47, 14.56, 7.53], [2.56, 17.33, 8.33], [0.25, 13.72, 9.56], [4.27, 13.39, 9.79], [5.24, 17.32, 10.2], [3.31, 14.45, 12.03], [4.27, 18.35, 12.45], [1.66, 18.07, 12.79], [-0.82, 14.48, 13.75], [5.11, 17.27, 14.72], [2.5, 17.0, 15.05], [1.68, 14.51, 15.47], [1.53, 18.13, 17.24], [0.72, 15.65, 17.66], [4.73, 15.38, 18.0], [4.03, 18.16, 18.96], [1.55, 14.57, 19.93], [5.57, 14.3, 20.27], [-0.1, 18.2, 20.68], [4.61, 15.43, 22.46], [3.79, 12.95, 22.87], [2.96, 19.06, 23.21], [0.48, 15.46, 24.18], [-0.22, 18.25, 25.14], [3.79, 17.98, 25.48], [2.98, 15.5, 25.9], [2.78, 19.12, 27.65], [2.03, 16.64, 28.09], [-0.55, 16.33, 28.49], [3.53, 12.71, 29.25], [3.02, 15.47, 30.24], [0.43, 15.16, 30.65], [-0.47, 12.77, 31.26], [5.82, 3.38, 54.91], [6.37, 1.59, 53.03], [3.52, 16.76, 52.76], [2.26, 2.63, 51.59], [4.62, 18.8, 51.21], [0.71, 4.2, 49.9], [3.97, 1.2, 49.86], [5.58, 2.81, 48.21], [1.16, 18.74, 48.21], [2.92, 17.15, 46.73], [0.7, 1.2, 46.69], [4.46, 18.73, 45.04], [2.28, 2.8, 45.03], [4.02, 1.19, 43.55], [-0.38, 17.15, 43.53], [1.18, 18.77, 41.87], [5.55, 2.78, 41.87], [0.69, 1.2, 40.39], [2.94, 17.15, 40.35], [2.23, 2.77, 38.7], [4.51, 18.76, 38.69], [-0.43, 17.17, 37.11], [4.14, 1.3, 37.17], [5.87, 2.62, 35.37], [1.31, 18.75, 35.56], [2.57, 16.37, 34.17], [1.5, 1.4, 33.69], [1.98, 3.92, 32.62], [5.39, 9.76, 54.91], [5.94, 7.98, 53.03], [4.39, 3.99, 52.76], [1.83, 9.01, 51.59], [5.48, 6.03, 51.21], [0.28, 10.58, 49.9], [3.54, 7.59, 49.86], [5.14, 9.19, 48.21], [2.02, 5.97, 48.21], [3.79, 4.39, 46.73], [0.27, 7.58, 46.69], [5.33, 5.97, 45.04], [1.84, 9.18, 45.03], [3.59, 7.57, 43.55], [0.49, 4.39, 43.53], [2.05, 6.0, 41.87], [5.12, 9.16, 41.87], [0.26, 7.58, 40.39], [3.8, 4.39, 40.35], [1.8, 9.16, 38.7], [5.37, 5.99, 38.69], [0.44, 4.34, 37.19], [3.61, 7.6, 37.27], [5.63, 8.53, 35.57], [2.02, 6.24, 35.45], [3.83, 4.24, 34.67], [3.54, 7.84, 33.62], [3.48, 10.42, 32.48], [4.96, 16.15, 54.91], [5.51, 14.36, 53.03], [3.95, 10.38, 52.76], [1.4, 15.39, 51.59], [5.05, 12.42, 51.21], [-0.15, 16.96, 49.9], [3.11, 13.97, 49.86], [4.71, 15.58, 48.21], [1.59, 12.35, 48.21], [3.36, 10.77, 46.73], [-0.16, 13.96, 46.69], [4.89, 12.35, 45.04], [1.41, 15.57, 45.03], [3.16, 13.95, 43.55], [0.06, 10.77, 43.53], [1.61, 12.38, 41.87], [4.69, 15.54, 41.87], [-0.17, 13.96, 40.39], [3.37, 10.77, 40.35], [1.37, 15.54, 38.7], [4.94, 12.38, 38.69], [-0.12, 10.74, 37.09], [3.02, 13.85, 37.26], [4.63, 15.36, 35.59], [1.58, 12.24, 35.46], [4.19, 10.91, 35.19], [-0.17, 13.89, 33.87], [0.19, 16.49, 32.88]], "relaxed_positions_A": [[3.45, 4.49, 6.53], [2.31, 2.76, 7.97], [-0.08, 1.8, 7.53], [5.63, 4.57, 8.33], [3.33, 0.95, 9.56], [0.71, 0.62, 9.79], [1.69, 4.56, 10.2], [6.38, 1.68, 12.03], [0.72, 5.58, 12.45], [4.73, 5.31, 12.79], [2.26, 1.71, 13.75], [1.55, 4.5, 14.72], [5.57, 4.23, 15.05], [4.75, 1.75, 15.47], [4.61, 5.36, 17.24], [3.79, 2.88, 17.66], [1.18, 2.61, 18.0], [0.48, 5.4, 18.96], [4.63, 1.8, 19.93], [2.02, 1.53, 20.27], [2.98, 5.43, 20.68], [1.05, 2.67, 22.46], [0.24, 0.18, 22.87], [6.03, 6.29, 23.21], [3.55, 2.7, 24.18], [2.85, 5.49, 25.14], [0.24, 5.22, 25.48], [6.05, 2.73, 25.9], [5.85, 6.32, 27.68], [4.99, 3.83, 28.07], [2.38, 3.6, 28.3], [6.52, 0.02, 29.42], [5.72, 2.76, 30.37], [3.08, 2.58, 30.62], [2.34, 0.14, 31.2], [5.23, 10.87, 6.53], [4.09, 9.14, 7.97], [1.7, 8.18, 7.53], [0.78, 10.95, 8.33], [5.1, 7.33, 9.56], [2.49, 7.0, 9.79], [3.46, 10.94, 10.2], [1.53, 8.06, 12.03], [2.5, 11.96, 12.45], [-0.12, 11.69, 12.79], [4.03, 8.1, 13.75], [3.33, 10.89, 14.72], [0.72, 10.61, 15.05], [-0.1, 8.13, 15.47], [-0.24, 11.75, 17.24], [5.57, 9.26, 17.66], [2.96, 8.99, 18.0], [2.26, 11.78, 18.96], [-0.22, 8.19, 19.93], [3.79, 7.91, 20.27], [4.75, 11.81, 20.68], [2.83, 9.05, 22.46], [2.02, 6.57, 22.87], [1.18, 12.68, 23.21], [5.33, 9.08, 24.18], [4.63, 11.87, 25.14], [2.02, 11.6, 25.48], [1.2, 9.12, 25.9], [1.08, 12.7, 27.71], [0.15, 10.19, 28.08], [4.16, 9.89, 28.28], [1.6, 6.4, 29.39], [0.85, 9.11, 30.37], [4.82, 8.99, 30.69], [4.22, 6.49, 31.25], [0.38, 17.25, 6.53], [-0.76, 15.52, 7.97], [3.47, 14.56, 7.53], [2.56, 17.33, 8.33], [0.25, 13.72, 9.56], [4.27, 13.39, 9.79], [5.24, 17.32, 10.2], [3.31, 14.45, 12.03], [4.27, 18.35, 12.45], [1.66, 18.07, 12.79], [-0.82, 14.48, 13.75], [5.11, 17.27, 14.72], [2.5, 17.0, 15.05], [1.68, 14.51, 15.47], [1.53, 18.13, 17.24], [0.72, 15.65, 17.66], [4.73, 15.38, 18.0], [4.03, 18.16, 18.96], [1.55, 14.57, 19.93], [5.57, 14.3, 20.27], [-0.1, 18.2, 20.68], [4.61, 15.43, 22.46], [3.79, 12.95, 22.87], [2.96, 19.06, 23.21], [0.48, 15.46, 24.18], [-0.22, 18.25, 25.14], [3.79, 17.98, 25.48], [2.98, 15.5, 25.9], [2.79, 19.11, 27.66], [2.05, 16.62, 28.1], [-0.54, 16.35, 28.48], [3.53, 12.71, 29.27], [3.01, 15.46, 30.27], [0.41, 15.17, 30.65], [-0.46, 12.77, 31.24], [5.82, 3.38, 54.92], [6.37, 1.6, 53.04], [3.51, 16.76, 52.78], [2.25, 2.63, 51.6], [4.61, 18.8, 51.22], [0.7, 4.2, 49.91], [3.97, 1.21, 49.87], [5.57, 2.81, 48.22], [1.15, 18.74, 48.22], [2.92, 17.16, 46.74], [0.69, 1.2, 46.71], [4.45, 18.74, 45.05], [2.27, 2.81, 45.04], [4.01, 1.19, 43.56], [-0.38, 17.16, 43.55], [1.17, 18.77, 41.88], [5.54, 2.78, 41.88], [0.68, 1.2, 40.4], [2.93, 17.16, 40.36], [2.22, 2.78, 38.71], [4.5, 18.76, 38.7], [-0.44, 17.15, 37.12], [4.14, 1.32, 37.17], [5.89, 2.62, 35.37], [1.31, 18.75, 35.59], [2.55, 16.46, 34.21], [1.51, 1.39, 33.69], [2.01, 3.91, 32.6], [5.38, 9.77, 54.92], [5.93, 7.98, 53.04], [4.38, 4.0, 52.78], [1.82, 9.01, 51.6], [5.47, 6.04, 51.22], [0.27, 10.58, 49.91], [3.53, 7.59, 49.87], [5.13, 9.2, 48.22], [2.01, 5.97, 48.22], [3.78, 4.39, 46.74], [0.26, 7.58, 46.71], [5.32, 5.97, 45.05], [1.84, 9.19, 45.04], [3.58, 7.58, 43.56], [0.48, 4.39, 43.55], [2.04, 6.01, 41.88], [5.11, 9.17, 41.88], [0.25, 7.58, 40.4], [3.79, 4.39, 40.36], [1.79, 9.16, 38.71], [5.36, 6.0, 38.7], [0.45, 4.36, 37.18], [3.61, 7.62, 37.28], [5.61, 8.56, 35.59], [2.09, 6.19, 35.47], [3.86, 4.21, 34.63], [3.54, 7.86, 33.64], [3.55, 10.45, 32.51], [4.95, 16.15, 54.92], [5.5, 14.36, 53.04], [3.94, 10.38, 52.78], [1.39, 15.4, 51.6], [5.04, 12.42, 51.22], [-0.16, 16.97, 49.91], [3.1, 13.97, 49.87], [4.7, 15.58, 48.22], [1.58, 12.36, 48.22], [3.35, 10.78, 46.74], [-0.17, 13.97, 46.71], [4.89, 12.35, 45.05], [1.4, 15.57, 45.04], [3.15, 13.96, 43.56], [0.05, 10.77, 43.55], [1.6, 12.39, 41.88], [4.68, 15.55, 41.88], [-0.18, 13.97, 40.4], [3.36, 10.78, 40.36], [1.36, 15.55, 38.71], [4.93, 12.38, 38.7], [-0.11, 10.77, 37.1], [3.0, 13.84, 37.25], [4.6, 15.36, 35.59], [1.58, 12.23, 35.44], [4.25, 11.0, 35.22], [-0.24, 13.86, 33.87], [0.16, 16.47, 32.89]], "largest_force_eV_per_A": 0.048}, "notes_on_the_results": {"warnings": ["AgInTe₂'s bare levels, and so the dipole, are those of its partly filled plane, and may be far from a real surface's. So may the line-up, where the crystals hardly bond.", "The joined cell has rearranged, moving an atom of In in AgInTe₂ by 3.3 Å, and another search could end elsewhere."]}, "run_times": ["structure search with the learned potential PET-MAD and D3 (189 atoms): 248 s on 16 vCPUs (AMD EPYC).", "r²SCAN+rVV10 potentials and edges of a bulk crystal in our DFT code, 2 runs (7 to 8 atoms): 6 to 7 s each on 16 vCPUs (AMD EPYC, Intel Xeon).", "HSE06 band edges of a bulk crystal in our DFT code, 2 runs (7 to 8 atoms): 8 to 16 s each on 16 vCPUs (AMD EPYC).", "r²SCAN+rVV10 relaxation of a slab in our DFT code (189 atoms): 360 s on 60 vCPUs (AMD EPYC).", "r²SCAN+rVV10 single point of a slab in our DFT code (189 atoms): 257 s on 60 vCPUs (AMD EPYC).", "r²SCAN+rVV10 relaxation of a slab in our DFT code, 2 runs (84 to 105 atoms): 168 to 259 s each on 16 vCPUs (Intel Xeon).", "r²SCAN+rVV10 single point of a slab in our DFT code, 2 runs (84 to 105 atoms): 233 to 402 s each on 16 vCPUs (Intel Xeon)."]}